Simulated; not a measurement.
{"material": "Cmc2₁ SrBi₂Ta₂O₉(100) on I-42d ZnGeP₂(100)", "family": "junctions of semiconductors and insulators", "design": {"substrate": "ZnGeP2", "film": "SrBi2Ta2O9", "fit": 1}, "method": "One abrupt interface between two stoichiometric slabs in vacuum, at 0 K, with the film strained to the substrate. Indices are on the axes of each space group's standard setting. Each crystal was relaxed beforehand in r²SCAN+rVV10 in VASP. The learned potential PET-MAD ranked its faces and endings, and with D3 chose the arrangement, and but for magnetic metals and some other magnets set the film's thinning and inner displacements and each slab's far face, which DFT holds as they are. r²SCAN+rVV10 in our DFT code (PAW, 480 eV, dipole correction) relaxed up to 6 Å on each side of the interface, and the same atoms of each slab alone, for up to three pairs of endings. The values are those of the pair with the highest work of separation less the cost of its two cuts, which is the potential's less what the bare slabs gain in DFT. Band edges are those of the unstrained bulk crystals in HSE06, plus any spin–orbit shift from r²SCAN in VASP, lined up by the atoms' potentials in each slab's middle, and followed to the interface along any field there.", "check_against_measurements": {"summary": "The valence offsets were compared with published measurements on 103 pairs, whatever face was measured, and the conduction offsets on 40, many of them derived from measured gaps. They were 0.91 and 0.93 eV off (root mean square). Half of the valence offsets were within 0.38 eV, but 19 missed by over 1 eV, and the worst by 3.9 eV. Sorted afterwards, those with a face that is said to be made neutral by a partly filled plane, or with a warning of a field, did no better than predicting no change, and those with a gap of over 6 eV were about 1.2 eV off. The work and the dipole are unchecked. About a fifth of the library was added after this comparison: most of its magnets, ordered alloys and semimetals, every crystal of over 24 atoms, and those with Pr, Nd or a noble gas.", "properties": {"valence offset": {"bar": "missed, with a mean error in a change of 0.92 eV, against a bar of 0.35 and 1.76 for predicting no change", "least_change_taken_as_resolved": "0.95 eV"}, "conduction offset": {"bar": "missed, with a mean error in a change of 0.70 eV, against a bar of 0.35 and 1.42 for predicting no change", "least_change_taken_as_resolved": "0.95 eV"}}}, "warnings": ["Only those faces of SrBi₂Ta₂O₉ that have small cells were tried, so it may have one of lower energy.", "Nothing tests how far the two crystals would react in time, or whether this interface could be grown. Other faces, endings or oxygen contents can give very different values."], "caution": "Some of these results are doubtful; see the notes after them.", "substrate": {"formula": "ZnGeP2", "space_group": "I-42d", "lattice_lengths_A": [5.432, 5.432, 10.681], "face": "(100)", "cells_in_the_ending": 1, "outer_planes_before_relaxing": "ZnGe, P₄ at 1.4 Å, Zn₂Ge₂ at 2.7 Å (the cut goes through a plane of Zn₂Ge₂, and leaves it partly filled, with ZnGe)", "on_the_relaxed_bare_face": "each element's outermost atom lies at a depth of 0.0 Å for Ge, 1.3 Å for Zn and 1.5 Å for P", "hse06_gap_eV": 1.87, "r2scan_rvv10_gap_without_spin_orbit_coupling_eV": 1.39, "spin_orbit_coupling_included": true, "bare_ionisation_energy_eV": 4.92, "bare_electron_affinity_eV": 3.06}, "film": {"formula": "SrBi2Ta2O9", "space_group": "Cmc2_1", "lattice_lengths_A": [24.755, 5.533, 5.518], "face": "(100)", "cells_in_the_ending": 1, "outer_planes_before_relaxing": "O₂, Bi₂ at 1.3 Å, O₂ at 2.3 Å (the cut goes through a plane of O₄, and leaves it partly filled, with O₂)", "on_the_relaxed_bare_face": "each element's outermost atom lies at a depth of 0.0 Å for O, 1.1 Å for Bi, 4.2 Å for Ta and 6.3 Å for Sr", "note": "The lattice lengths are the unstrained crystal's, and the bare levels the strained film's.", "hse06_gap_eV": 3.74, "r2scan_rvv10_gap_without_spin_orbit_coupling_eV": 2.9, "spin_orbit_coupling_included": true, "bare_ionisation_energy_eV": 8.45, "bare_electron_affinity_eV": 4.71}, "fit": "2 cells of SrBi₂Ta₂O₉(100) on 1 of ZnGeP₂(100), with [010] along [010], in 58.0 Å² and 184 atoms; the film is strained by −1.8% and −3.2% in the plane and +2.2% along its normal", "values": {"valence_offset_eV": -2.85, "conduction_offset_eV": -0.98, "work_of_separation_J_per_m2": 1.53, "shortest_distance_across_A": 1.81, "interface_dipole_eV": 0.67, "alignment": "staggered (type II), with the lower conduction edge in SrBi₂Ta₂O₉ and the higher valence edge in ZnGeP₂"}, "standard_errors": {}, "definitions": {"valence_offset_eV": "The film's valence edge less the substrate's.", "conduction_offset_eV": "The film's conduction edge less the substrate's.", "work_of_separation_J_per_m2": "The energy to part the interface into two relaxed slabs, with the film still strained.", "shortest_distance_across_A": "The shortest distance between an atom of the substrate and one of the film.", "interface_dipole_eV": "How far joining raises the film's levels against the substrate's, from where a common vacuum level puts them."}, "search": ["the learned potential PET-MAD, with D3's dispersion, relaxed 64 placings of 2 pairs of endings, and has a work of separation of 1.61 J/m² for this one", "ZnGeP₂ ends, before relaxing and in one cell of its face, in ZnGe, P₄ at 1.4 Å, Zn₂Ge₂ at 2.7 Å (the cut goes through a plane of Zn₂Ge₂, and leaves it partly filled, with ZnGe)", "SrBi₂Ta₂O₉ ends, before relaxing and in one cell of its face, in O₂, Bi₂ at 1.3 Å, O₂ at 2.3 Å (the cut goes through a plane of O₄, and leaves it partly filled, with O₂)"], "other_endings": ["in the same DFT with ZnGeP₂ ending in P₂, Zn₂Ge₂ at 1.4 Å, P₄ at 2.7 Å (the cut goes through a plane of P₄, and leaves it partly filled, with P₂), which ranks 0.34 J/m² behind: valence offset −2.29 eV, conduction offset −0.42 eV, dipole +0.55 eV and work of separation 1.09 J/m², with a bare ionisation energy of 5.61 eV for ZnGeP₂ and O–P nearest across (its joined cell's furthest atom, of O, moved 0.93 Å; less sure, for a slab that may have changed form)"], "bonding": "shortest distance across 1.81 Å (O–Ge, the film's atom first); contacts within 1.17 times their covalent radii and 0.7 Å of both atoms' shortest: O–Ge 3.4 per nm² at 1.81–1.85 Å, O–Zn 3.4 per nm² at 2.05 Å, Bi–P 3.4 per nm² at 2.63–2.69 Å", "structure": {"cell_A": [[5.432, 0.0, 0.0], [0.0, 10.681, 0.0], [0.0, 0.0, 64.8]], "symbols": "Zn Ge P P P P Zn Zn Ge Ge P P P P Zn Zn Ge Ge P P P P Zn Zn Ge Ge P P P P Zn Zn Ge Ge P P P P Zn Zn Ge Ge P P P P Zn Zn Ge Ge P P P P Zn Zn Ge Ge P P P P Zn Zn Ge Ge P P P P Zn Ge O O Bi Bi O O Ta Ta O O O O Sr Sr O O O O O O Ta Ta O O Bi Bi O O O O Bi Bi O O Ta Ta O O O O Sr Sr O O O O Ta Ta O O O O Bi Bi O O O O Bi Bi O O Ta Ta O O O O Sr Sr O O O O O O Ta Ta O O Bi Bi O O O O Bi Bi O O Ta Ta O O O O Sr Sr O O O O Ta Ta O O O O Bi Bi O O", "substrate_atoms": 72, "positions_from_the_learned_potential_A": [[5.43, 2.69, 8.16], [4.99, 7.4, 6.79], [4.69, 8.71, 8.64], [1.63, 1.21, 8.34], [0.87, 7.12, 8.72], [3.85, 4.24, 8.51], [2.79, 8.0, 9.92], [0.17, 0.05, 9.82], [2.65, 2.67, 9.84], [5.33, 5.35, 9.98], [1.33, 4.01, 11.25], [4.03, 6.64, 11.39], [4.06, 1.31, 11.18], [1.41, 9.37, 11.3], [5.41, 2.64, 12.6], [2.66, 5.29, 12.67], [0.01, 8.02, 12.63], [2.75, 0.02, 12.62], [4.07, 9.35, 13.97], [1.38, 1.34, 13.99], [1.34, 6.68, 13.99], [4.07, 4.01, 14.01], [2.72, 8.01, 15.35], [0.0, 0.0, 15.35], [2.72, 2.67, 15.35], [0.0, 5.34, 15.35], [1.36, 4.01, 16.68], [4.1, 6.68, 16.71], [4.05, 1.34, 16.71], [1.36, 9.35, 16.73], [0.0, 2.67, 18.07], [2.72, 5.34, 18.07], [0.0, 8.01, 18.07], [2.72, 0.0, 18.07], [4.07, 9.35, 19.4], [1.38, 1.34, 19.42], [1.34, 6.68, 19.42], [4.07, 4.01, 19.45], [2.72, 8.01, 20.78], [0.0, 0.0, 20.78], [2.72, 2.67, 20.78], [0.0, 5.34, 20.78], [1.36, 4.01, 22.12], [4.1, 6.68, 22.14], [4.05, 1.34, 22.14], [1.36, 9.35, 22.16], [0.0, 2.67, 23.5], [2.72, 5.34, 23.5], [0.0, 8.01, 23.5], [2.72, 0.0, 23.5], [4.07, 9.35, 24.83], [1.38, 1.34, 24.86], [1.34, 6.68, 24.86], [4.07, 4.01, 24.88], [2.72, 8.0, 26.23], [5.43, 0.01, 26.2], [2.72, 2.67, 26.24], [5.43, 5.33, 26.21], [1.35, 4.02, 27.56], [4.12, 6.67, 27.57], [4.08, 1.32, 27.58], [1.34, 9.36, 27.55], [0.02, 2.65, 28.98], [2.64, 5.43, 28.93], [0.04, 8.0, 28.93], [2.74, 10.62, 28.9], [3.94, 9.16, 30.23], [1.5, 1.32, 30.29], [1.49, 6.89, 30.36], [4.0, 4.03, 30.24], [5.35, 10.64, 31.22], [0.03, 5.43, 31.31], [1.33, 4.0, 58.01], [2.13, 6.67, 58.01], [0.75, 7.7, 56.93], [2.72, 5.03, 56.93], [1.0, 5.39, 55.59], [2.46, 2.72, 55.59], [0.4, 5.4, 53.8], [3.06, 2.73, 53.8], [4.65, 6.97, 53.88], [4.24, 4.3, 53.87], [1.6, 3.97, 53.31], [1.86, 6.64, 53.3], [3.08, 5.32, 51.65], [0.37, 2.65, 51.65], [3.31, 2.76, 51.66], [0.15, 5.43, 51.65], [1.9, 6.59, 49.88], [1.57, 3.93, 49.88], [4.2, 4.33, 49.5], [4.69, 7.0, 49.5], [3.08, 2.72, 49.48], [0.37, 5.39, 49.49], [2.77, 2.75, 47.63], [0.68, 5.41, 47.63], [2.91, 5.13, 46.62], [0.44, 7.81, 46.6], [4.38, 3.89, 45.35], [4.45, 6.57, 45.35], [1.74, 6.57, 45.31], [1.67, 3.89, 45.31], [3.16, 7.81, 44.07], [0.19, 5.13, 44.04], [3.4, 5.4, 43.04], [0.05, 2.76, 43.03], [3.09, 5.39, 41.18], [0.36, 2.72, 41.18], [1.97, 7.0, 41.17], [1.49, 4.33, 41.16], [4.29, 3.93, 40.77], [4.61, 6.6, 40.78], [0.36, 5.32, 39.01], [3.09, 2.65, 39.01], [0.6, 2.76, 39.01], [2.87, 5.43, 39.01], [4.61, 6.6, 37.32], [4.29, 3.94, 37.34], [0.37, 2.76, 36.92], [3.11, 5.41, 36.87], [1.49, 4.37, 36.9], [1.96, 7.01, 36.81], [0.06, 2.98, 35.04], [3.54, 5.25, 35.04], [0.25, 5.15, 34.44], [3.96, 8.27, 33.32], [4.7, 6.35, 32.71], [0.87, 4.35, 32.49], [1.33, 9.34, 58.01], [2.13, 1.33, 58.01], [0.75, 2.36, 56.93], [2.72, 10.37, 56.93], [1.0, 0.05, 55.59], [2.46, 8.06, 55.59], [0.4, 0.06, 53.8], [3.06, 8.07, 53.8], [4.65, 1.63, 53.88], [4.24, 9.64, 53.87], [1.6, 9.31, 53.31], [1.86, 1.3, 53.3], [3.08, 10.66, 51.65], [0.37, 7.99, 51.65], [3.31, 8.1, 51.66], [0.15, 0.09, 51.65], [1.9, 1.25, 49.88], [1.57, 9.27, 49.88], [4.2, 9.67, 49.5], [4.69, 1.66, 49.5], [3.08, 8.06, 49.48], [0.37, 0.05, 49.49], [2.77, 8.09, 47.63], [0.68, 0.07, 47.63], [2.91, 10.47, 46.62], [0.44, 2.47, 46.6], [4.38, 9.23, 45.35], [4.45, 1.23, 45.35], [1.74, 1.23, 45.31], [1.67, 9.23, 45.31], [3.16, 2.47, 44.07], [0.19, 10.47, 44.04], [3.4, 0.06, 43.04], [0.05, 8.1, 43.03], [3.09, 0.05, 41.18], [0.36, 8.06, 41.18], [1.97, 1.66, 41.17], [1.49, 9.67, 41.16], [4.29, 9.27, 40.77], [4.61, 1.26, 40.78], [0.36, 10.66, 39.01], [3.09, 7.99, 39.01], [0.6, 8.1, 39.01], [2.87, 0.09, 39.01], [4.64, 1.24, 37.16], [4.28, 9.28, 37.3], [0.34, 8.06, 36.84], [3.08, 0.04, 36.85], [1.47, 9.69, 36.77], [1.98, 1.66, 36.86], [5.27, 7.89, 35.04], [3.55, 10.64, 34.99], [0.01, 0.63, 34.22], [2.81, 2.71, 32.18], [4.52, 1.33, 32.48], [0.15, 9.54, 32.93]], "relaxed_positions_A": [[5.43, 2.69, 8.16], [4.99, 7.4, 6.79], [4.69, 8.71, 8.64], [1.63, 1.21, 8.34], [0.87, 7.12, 8.72], [3.85, 4.24, 8.51], [2.79, 8.0, 9.92], [0.17, 0.05, 9.82], [2.65, 2.67, 9.84], [5.33, 5.35, 9.98], [1.33, 4.01, 11.25], [4.03, 6.64, 11.39], [4.06, 1.31, 11.18], [1.41, 9.37, 11.3], [5.41, 2.64, 12.6], [2.66, 5.29, 12.67], [0.01, 8.02, 12.63], [2.75, 0.02, 12.62], [4.07, 9.35, 13.97], [1.38, 1.34, 13.99], [1.34, 6.68, 13.99], [4.07, 4.01, 14.01], [2.72, 8.01, 15.35], [0.0, 0.0, 15.35], [2.72, 2.67, 15.35], [0.0, 5.34, 15.35], [1.36, 4.01, 16.68], [4.1, 6.68, 16.71], [4.05, 1.34, 16.71], [1.36, 9.35, 16.73], [0.0, 2.67, 18.07], [2.72, 5.34, 18.07], [0.0, 8.01, 18.07], [2.72, 0.0, 18.07], [4.07, 9.35, 19.4], [1.38, 1.34, 19.42], [1.34, 6.68, 19.42], [4.07, 4.01, 19.45], [2.72, 8.01, 20.78], [0.0, 0.0, 20.78], [2.72, 2.67, 20.78], [0.0, 5.34, 20.78], [1.36, 4.01, 22.12], [4.1, 6.68, 22.14], [4.05, 1.34, 22.14], [1.36, 9.35, 22.16], [0.0, 2.67, 23.5], [2.72, 5.34, 23.5], [0.0, 8.01, 23.5], [2.72, 0.0, 23.5], [4.07, 9.35, 24.83], [1.38, 1.34, 24.86], [1.34, 6.68, 24.86], [4.07, 4.01, 24.88], [2.72, 8.01, 26.22], [5.43, 0.01, 26.19], [2.72, 2.67, 26.24], [5.43, 5.33, 26.21], [1.35, 4.02, 27.57], [4.12, 6.67, 27.56], [4.09, 1.31, 27.59], [1.34, 9.36, 27.56], [0.02, 2.66, 28.98], [2.64, 5.44, 28.92], [0.05, 7.99, 28.92], [2.73, 10.63, 28.91], [3.96, 9.17, 30.24], [1.52, 1.34, 30.32], [1.48, 6.89, 30.38], [3.99, 4.03, 30.24], [5.38, 10.65, 31.21], [0.02, 5.43, 31.29], [1.31, 4.02, 58.03], [2.12, 6.69, 58.03], [0.73, 7.72, 56.95], [2.7, 5.05, 56.95], [0.99, 5.41, 55.61], [2.44, 2.74, 55.6], [0.38, 5.42, 53.82], [3.04, 2.75, 53.81], [4.63, 6.99, 53.89], [4.22, 4.32, 53.89], [1.58, 3.99, 53.32], [1.84, 6.66, 53.32], [3.06, 5.34, 51.67], [0.36, 2.67, 51.67], [3.29, 2.78, 51.67], [0.13, 5.45, 51.67], [1.88, 6.62, 49.9], [1.55, 3.95, 49.9], [4.19, 4.35, 49.52], [4.67, 7.02, 49.52], [3.06, 2.74, 49.5], [0.35, 5.41, 49.51], [2.76, 2.77, 47.64], [0.66, 5.43, 47.65], [2.89, 5.15, 46.64], [0.43, 7.83, 46.62], [4.37, 3.91, 45.37], [4.44, 6.59, 45.37], [1.72, 6.59, 45.33], [1.65, 3.91, 45.33], [3.14, 7.84, 44.08], [0.18, 5.15, 44.05], [3.38, 5.42, 43.05], [0.04, 2.78, 43.05], [3.07, 5.41, 41.19], [0.34, 2.74, 41.2], [1.95, 7.02, 41.18], [1.47, 4.35, 41.18], [4.27, 3.96, 40.79], [4.59, 6.62, 40.8], [0.34, 5.34, 39.03], [3.07, 2.67, 39.03], [0.58, 2.78, 39.03], [2.85, 5.45, 39.03], [4.59, 6.62, 37.33], [4.27, 3.96, 37.35], [0.36, 2.78, 36.92], [3.1, 5.43, 36.87], [1.47, 4.39, 36.92], [1.94, 7.03, 36.83], [0.04, 3.0, 35.05], [3.53, 5.27, 35.05], [0.23, 5.18, 34.41], [3.95, 8.29, 33.24], [4.68, 6.36, 32.7], [0.84, 4.36, 32.49], [1.31, 9.36, 58.03], [2.12, 1.35, 58.03], [0.73, 2.38, 56.95], [2.7, 10.39, 56.95], [0.99, 0.07, 55.61], [2.44, 8.09, 55.6], [0.38, 0.08, 53.82], [3.04, 8.09, 53.81], [4.63, 1.65, 53.89], [4.22, 9.66, 53.89], [1.58, 9.33, 53.32], [1.84, 1.32, 53.32], [3.06, 10.68, 51.67], [0.36, 8.01, 51.67], [3.29, 8.12, 51.67], [0.13, 0.11, 51.67], [1.88, 1.28, 49.9], [1.55, 9.29, 49.9], [4.19, 9.69, 49.52], [4.67, 1.68, 49.52], [3.06, 8.08, 49.5], [0.35, 0.07, 49.51], [2.76, 8.11, 47.64], [0.66, 0.09, 47.65], [2.89, 10.49, 46.64], [0.43, 2.49, 46.62], [4.37, 9.25, 45.37], [4.44, 1.25, 45.37], [1.72, 1.25, 45.33], [1.65, 9.25, 45.33], [3.14, 2.49, 44.08], [0.18, 10.49, 44.05], [3.38, 0.08, 43.05], [0.04, 8.12, 43.05], [3.07, 0.07, 41.19], [0.34, 8.08, 41.2], [1.95, 1.68, 41.18], [1.47, 9.69, 41.18], [4.27, 9.3, 40.79], [4.59, 1.28, 40.8], [0.34, 10.68, 39.03], [3.07, 8.01, 39.03], [0.58, 8.12, 39.03], [2.85, 0.11, 39.03], [4.61, 1.27, 37.2], [4.26, 9.3, 37.3], [0.32, 8.08, 36.82], [3.06, 0.06, 36.84], [1.45, 9.71, 36.79], [1.95, 1.68, 36.87], [5.25, 7.9, 35.04], [3.53, 10.68, 34.99], [0.01, 0.63, 34.2], [2.83, 2.73, 32.21], [4.5, 1.31, 32.49], [0.17, 9.55, 32.93]], "largest_force_eV_per_A": 0.02}, "notes_on_the_results": {"known_limit": "Our DFT code often warns that a k-mesh, which is shifted off Γ, lacks the crystal's symmetry. For 107 bulk crystals with that warning, the HSE06 gaps were within 0.1 eV of VASP's. Its effect on the slabs is untested. ", "warnings": ["ZnGeP₂'s bare levels, and so the dipole, are those of its partly filled plane, and may be far from a real surface's. So may the line-up, where the crystals hardly bond.", "In the slab of SrBi₂Ta₂O₉, the elements' potentials have shifted from the bulk's by amounts that differ by 0.50 eV, and their mean places its edges.", "SrBi₂Ta₂O₉'s bare levels, and so the dipole, are those of its partly filled plane, and may be far from a real surface's. So may the line-up, where the crystals hardly bond.", "The joined cell has rearranged, moving an atom of O in SrBi₂Ta₂O₉ by 2.0 Å, and another search could end elsewhere.", "In the joined cell, through much of the slab of SrBi₂Ta₂O₉, some distances between neighbours have changed by about 0.3 Å beyond any strain, so it may no longer have the structure that is named."]}, "run_times": ["structure search with the learned potential PET-MAD and D3 (184 atoms): 781 s on 16 vCPUs (AMD EPYC).", "r²SCAN+rVV10 potentials and edges of a bulk crystal in our DFT code, 2 runs (8 to 28 atoms): 5 to 16 s each on 16 vCPUs (AMD EPYC).", "HSE06 band edges of a bulk crystal in our DFT code (8 atoms): 21 s on 16 vCPUs (AMD EPYC).", "HSE06 band edges of a bulk crystal in our DFT code (28 atoms): 33 s on 60 vCPUs (AMD EPYC).", "r²SCAN+rVV10 relaxation of a slab in our DFT code, 6 runs (72 to 184 atoms): 80 to 3,614 s each on 16 vCPUs (Intel Xeon).", "r²SCAN+rVV10 single point of a slab in our DFT code, 5 runs (72 to 184 atoms): 48 to 518 s each on 16 vCPUs (Intel Xeon)."]}